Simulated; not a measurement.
{"series": "Adsorption of NO on β-Si₃N₄(0001)", "what_changes": "how the surface is ended", "about": "These values are gathered from the members' own records, and the series may have further members that aren't given here. A pair of members is compared in the methods that have both. The methods disagree on it if two put it in opposite orders, each by more than any stated margin, and it's otherwise too close to tell if one is within that margin. Signs are counted likewise. A percentage is null where the mean size is within the margin. Agreement between methods doesn't show that they're right.", "quantities": [{"quantity": "adsorption energy, in eV", "methods_and_checks": ["Plane-wave PAW DFT, with one adsorbate in a periodic slab's cell. A learned potential proposed the poses, r²SCAN+rVV10 relaxed the best, and the other functionals took its lowest structure, which they relaxed again on metals and left as it was elsewhere, so another form may be lower in them. Each value is for the lowest structure found in which the adsorbate stays whole, counted from the clean slab and the free adsorbate, and is negative for binding. A member that reacted in every start, or in effect in its lowest structure, is missing. Reactions weren't searched for and no barrier was calculated, so a member with no remark on a lower product may be only metastable too. Members can also differ in their cell, as each one's coverage shows, and unlike surfaces in their slab's thickness and in how fully they're ended."], "members": [{"member": "bare β-Si₃N₄(0001)", "note": "0.7 per nm²; N bonded to the surface's N at 1.27 Å; counted from a metastable form of the clean slab; its class is unchecked against measurements", "r²SCAN+rVV10": -2.19, "rev-vdW-DF2": -2.12, "RPBE-D3": -1.72, "HSE06-D3": -2.02, "ωB97M-V": -1.74}, {"member": "β-Si₃N₄(0001) with 6.0 F and 6.0 NH per nm²", "note": "0.7 per nm²; hydrogen-bonded; its class is unchecked against measurements", "r²SCAN+rVV10": -0.21, "rev-vdW-DF2": -0.18, "RPBE-D3": -0.17, "HSE06-D3": -0.18, "ωB97M-V": -0.19}, {"member": "β-Si₃N₄(0001) with 6.0 NH₂ and 6.0 NH per nm²", "note": "0.7 per nm²; hydrogen-bonded; its class is unchecked against measurements", "r²SCAN+rVV10": -0.22, "rev-vdW-DF2": -0.19, "RPBE-D3": -0.18, "HSE06-D3": -0.12, "ωB97M-V": -0.1}, {"member": "β-Si₃N₄(0001) with 6.0 OH and 6.0 NH per nm²", "note": "0.7 per nm²; hydrogen-bonded; counted from a metastable form of the clean slab; its class is unchecked against measurements", "r²SCAN+rVV10": -0.23, "rev-vdW-DF2": -0.18, "RPBE-D3": -0.17, "HSE06-D3": -0.18, "ωB97M-V": -0.2}], "agreement": {"margin": 0.05, "all methods": {"on_each_member's_sign": {"agree": 4, "disagree": 0}, "on_each_pair's_order": {"agree": 3, "disagree": 0, "too_close_to_tell": 3}}, "rev-vdW-DF2 against r²SCAN+rVV10": {"on_each_member's_sign": {"agree": 4, "disagree": 0}, "on_each_pair's_order": {"agree": 3, "disagree": 0, "too_close_to_tell": 3}, "mean_difference": 0.045, "mean_absolute_difference_as_percent_of_the_mean_size": 6.3, "mean_absolute_difference_in_changes_between_members_as_percent_of_their_mean_size": 2.4}, "RPBE-D3 against r²SCAN+rVV10": {"on_each_member's_sign": {"agree": 4, "disagree": 0}, "on_each_pair's_order": {"agree": 3, "disagree": 0, "too_close_to_tell": 3}, "mean_difference": 0.152, "mean_absolute_difference_as_percent_of_the_mean_size": 21.4, "mean_absolute_difference_in_changes_between_members_as_percent_of_their_mean_size": 22.0}, "HSE06-D3 against r²SCAN+rVV10": {"on_each_member's_sign": {"agree": 4, "disagree": 0}, "on_each_pair's_order": {"agree": 3, "disagree": 0, "too_close_to_tell": 3}, "mean_difference": 0.0875, "mean_absolute_difference_as_percent_of_the_mean_size": 12.3, "mean_absolute_difference_in_changes_between_members_as_percent_of_their_mean_size": 7.9}, "ωB97M-V against r²SCAN+rVV10": {"on_each_member's_sign": {"agree": 4, "disagree": 0}, "on_each_pair's_order": {"agree": 3, "disagree": 0, "too_close_to_tell": 3}, "mean_difference": 0.155, "mean_absolute_difference_as_percent_of_the_mean_size": 21.8, "mean_absolute_difference_in_changes_between_members_as_percent_of_their_mean_size": 23.2}}}]}